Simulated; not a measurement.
{"material": "Fm-3m HfB₁₂(111) on P-3m1 CaMg₂N₂(0001)", "family": "metals on semiconductors and insulators", "design": {"substrate": "CaMg2N2", "film": "HfB12", "fit": 1}, "method": "One abrupt interface between two stoichiometric slabs in vacuum, at 0 K, with the film strained to the substrate. Indices are on the axes of each space group's standard setting. Each crystal was relaxed beforehand in r²SCAN+rVV10 in VASP. The learned potential PET-MAD ranked its faces and endings, and with D3 chose the arrangement, and but for magnetic metals and some other magnets set the film's thinning and inner displacements and each slab's far face, which DFT holds as they are. r²SCAN+rVV10 in our DFT code (PAW, 480 eV, dipole correction) relaxed up to 6 Å on each side of the interface, and the same atoms of each slab alone, for up to three pairs of endings. The values are those of the pair with the highest work of separation less the cost of its two cuts, which is the potential's less what the bare slabs gain in DFT. Band edges are those of the unstrained bulk crystals in HSE06, plus any spin–orbit shift from r²SCAN in VASP, lined up by the atoms' potentials in each slab's middle, and followed to the interface along any field there.", "check_against_measurements": {"summary": "The barriers were compared with published measurements on 249 pairs, whatever face was measured and with a pair's two barriers related by its measured gap, and were 0.45 eV off for electrons and 0.53 for holes (root mean square), with the largest misses on wide gaps. Their differences between two substrates under one metal beat predicting none, though for electrons only narrowly without the gaps of over 5 eV, but those between two metals on one substrate didn't: they were 0.44 eV off against 0.38, though 70% of those measured at 0.2 eV or more had the right sign. The works were compared with those of 62 pairs, mostly from liquid drops on ceramics or glass and then raised by 28% (the median by which the solid metals' calculated surface energies exceed their liquids' measured surface tensions), and were 0.76 J/m² too high on average, most of all on nitrides, SiC and diamond, and their differences were worse than predicting none (1.04 against 0.54 J/m²). The dipole is unchecked. Where two metals' barriers were calculated to differ by 0.65 eV or more, the measured difference was typically a third of that, so a ranking of metals is the calculation's, and may not hold in real contacts. The 25 electron barriers that were calculated at 0.6 eV or less, with 1.5 eV or more for holes, were 0.5 eV too low on average. About a fifth of the library was added after this comparison: most of its magnets, ordered alloys and semimetals, every crystal of over 24 atoms, and those with Pr, Nd or a noble gas. Eleven electron barriers with those metals, seven of them Cr's, were then 0.77 eV off, or 0.43 without Cr on BN, which was 2.2 eV too low. Three more were stopped unfinished.", "properties": {"electron barrier": {"bar": "missed, with an error in a change of substrate of 0.63 eV, against a bar of 0.40 and 1.31 for predicting no change", "least_change_taken_as_resolved": "0.65 eV"}, "hole barrier": {"bar": "missed, with an error in a change of substrate of 0.80 eV, against a bar of 0.40 and 1.71 for predicting no change", "least_change_taken_as_resolved": "0.8 eV"}}, "failed": {"a barrier's change between two metals on one substrate": "an error of 0.44 eV, against a bar of 0.40 and 0.38 for predicting no change", "work of separation": "an error in a change of 1.04 J/m², against a bar of 0.45 and 0.54 for predicting no change"}}, "known_limit": "Against measurements of liquid metals on crystals with a gap, this method's works of separation did worse than predicting no change. They are those of ideal, clean faces, and can be many times the measured ones, above all on diamond, SiC and nitrides.", "warnings": ["Nothing tests how far the two crystals would react in time, or whether this interface could be grown. Other faces, endings or oxygen contents can give very different values."], "caution": "Some of these results are doubtful; see the notes after them.", "substrate": {"formula": "CaMg2N2", "space_group": "P-3m1", "lattice_lengths_A": [3.523, 3.523, 6.041], "face": "(0001)", "cells_in_the_ending": 1, "outer_planes_before_relaxing": "Mg, N at 0.6 Å, Ca at 2.2 Å", "on_the_relaxed_bare_face": "each element's outermost atom lies at a depth of 0.0 Å for Mg, 0.6 Å for N and 2.2 Å for Ca", "hse06_gap_eV": 3.31, "r2scan_rvv10_gap_without_spin_orbit_coupling_eV": 2.78, "spin_orbit_coupling_included": false, "bare_ionisation_energy_eV": 3.78, "bare_electron_affinity_eV": 0.47}, "film": {"formula": "HfB12", "space_group": "Fm-3m", "lattice_lengths_A": [7.364, 7.364, 7.364], "face": "(111)", "cells_in_the_ending": 1, "outer_planes_before_relaxing": "B₆, B₃ at 1.4 Å, Hf at 2.1 Å, B₃ at 2.8 Å", "on_the_relaxed_bare_face": "each element's outermost atom lies at a depth of 0.0 Å for B and 2.3 Å for Hf", "note": "The lattice lengths are the unstrained crystal's, and the bare levels the strained film's.", "bare_work_function_eV": 5.79}, "fit": "3 cells of HfB₁₂(111) on 7 of CaMg₂N₂(0001), with [11-2] along [5-4-10], in 75.2 Å² and 222 atoms; the film is strained by +3.4% and +3.4% in the plane and −0.6% along its normal", "values": {"electron_barrier_eV": 2.06, "hole_barrier_eV": 1.25, "work_of_separation_J_per_m2": 2.28, "shortest_distance_across_A": 1.33, "interface_dipole_eV": 3.26}, "standard_errors": {}, "definitions": {"electron_barrier_eV": "The substrate's conduction edge less the Fermi level.", "hole_barrier_eV": "The Fermi level less the substrate's valence edge.", "work_of_separation_J_per_m2": "The energy to part the interface into two relaxed slabs, with the film still strained.", "shortest_distance_across_A": "The shortest distance between an atom of the substrate and one of the film.", "interface_dipole_eV": "How far joining raises the film's levels against the substrate's, from where a common vacuum level puts them."}, "search": ["the learned potential PET-MAD, with D3's dispersion, relaxed 32 placings of 2 pairs of endings, and has a work of separation of 2.56 J/m² for this one", "CaMg₂N₂ ends, before relaxing and in one cell of its face, in Mg, N at 0.6 Å, Ca at 2.2 Å", "HfB₁₂ ends, before relaxing and in one cell of its face, in B₆, B₃ at 1.4 Å, Hf at 2.1 Å, B₃ at 2.8 Å"], "other_endings": ["in the same DFT with HfB₁₂ ending in B₃, Hf at 0.7 Å, B₃ at 1.4 Å, B₆ at 2.8 Å, which ranks 0.91 J/m² behind: electron barrier 1.83 eV, hole barrier 1.48 eV, dipole +2.73 eV and work of separation 1.39 J/m², with a bare work function of 5.04 eV for HfB₁₂ and B–N nearest across (its joined cell's furthest atom, of B, moved 0.64 Å)"], "bonding": "shortest distance across 1.33 Å (B–N, the film's atom first); contacts within 1.17 times their covalent radii and 0.7 Å of both atoms' shortest: B–N 4.0 per nm² at 1.33–1.52 Å, B–Mg 17.3 per nm² at 2.23–2.62 Å", "structure": {"cell_A": [[-1.762, 9.153, 0.0], [-7.046, -6.102, 0.0], [0.0, 0.0, 43.2]], "symbols": "Mg N Ca N Mg Mg N Ca N Mg Mg N Ca N Mg Mg N Ca N Mg Mg N Ca N Mg Mg N Ca N Mg Mg N Ca N Mg Mg N Ca N Mg Mg N Ca N Mg Mg N Ca N Mg Mg N Ca N Mg Mg N Ca N Mg Mg N Ca N Mg Mg N Ca N Mg Mg N Ca N Mg Mg N Ca N Mg Mg N Ca N Mg Mg N Ca N Mg Mg N Ca N Mg Mg N Ca N Mg Mg N Ca N Mg B B B Hf B B B B B B B B B B B B Hf B B B B B B B B B B B B Hf B B B B B B B B B B B B Hf B B B B B B B B B B B B Hf B B B B B B B B B B B B Hf B B B B B B B B B B B B Hf B B B B B B B B B B B B Hf B B B B B B B B B B B B Hf B B B B B B B B B", "substrate_atoms": 105, "positions_from_the_learned_potential_A": [[-3.52, -2.03, 6.64], [-5.28, -1.02, 7.23], [-5.28, -3.05, 8.83], [-3.52, -2.03, 10.46], [-5.28, -1.02, 11.0], [-3.52, -2.03, 12.69], [-5.28, -1.02, 13.25], [-5.28, -3.05, 14.87], [-3.52, -2.03, 16.49], [-5.28, -1.02, 17.04], [-3.5, -2.04, 18.74], [-5.26, -1.04, 19.27], [-5.36, -2.92, 20.88], [-3.74, -2.33, 22.82], [-5.55, -0.91, 23.28], [-5.28, 1.02, 6.64], [-7.05, 2.04, 7.23], [-7.04, 0.0, 8.83], [-5.28, 1.02, 10.46], [-7.05, 2.03, 11.0], [-5.28, 1.02, 12.69], [-7.05, 2.03, 13.25], [-7.05, -0.0, 14.87], [-5.28, 1.02, 16.49], [-7.05, 2.03, 17.04], [-5.28, 1.01, 18.74], [-7.05, 2.04, 19.28], [-7.05, 0.06, 20.88], [-5.24, 0.95, 22.34], [-6.95, 1.71, 23.44], [-1.76, 1.02, 6.64], [-3.52, 2.04, 7.23], [-3.52, 0.0, 8.83], [-1.76, 1.02, 10.46], [-3.52, 2.03, 11.0], [-1.76, 1.02, 12.69], [-3.52, 2.03, 13.25], [-3.52, -0.0, 14.87], [-1.76, 1.02, 16.49], [-3.52, 2.03, 17.04], [-1.77, 1.03, 18.73], [-3.54, 2.03, 19.26], [-3.5, 0.01, 20.95], [-1.7, 1.0, 22.32], [-3.48, 1.87, 23.2], [-3.52, 4.07, 6.64], [-5.28, 5.09, 7.23], [-5.28, 3.06, 8.83], [-3.52, 4.07, 10.46], [-5.28, 5.09, 11.0], [-3.52, 4.07, 12.69], [-5.28, 5.09, 13.25], [-5.28, 3.05, 14.87], [-3.52, 4.07, 16.49], [-5.28, 5.09, 17.04], [-3.53, 4.09, 18.75], [-5.3, 5.1, 19.35], [-5.12, 2.98, 20.93], [-3.38, 4.02, 22.28], [-4.53, 4.63, 23.79], [-7.05, 4.07, 6.64], [-7.05, -4.07, 7.23], [-8.8, 3.06, 8.83], [-7.05, 4.07, 10.46], [-7.05, -4.07, 11.0], [-7.05, 4.07, 12.69], [-7.05, -4.07, 13.25], [0.0, 0.0, 14.87], [-7.05, 4.07, 16.49], [-7.05, -4.07, 17.04], [-7.04, 4.06, 18.77], [-7.02, -4.07, 19.27], [-0.13, -0.08, 20.86], [-6.08, 3.38, 24.29], [-0.5, 2.38, 23.32], [-7.05, -2.03, 6.64], [-1.76, 5.09, 7.23], [-1.75, 3.06, 8.83], [-7.05, -2.03, 10.46], [-1.76, 5.09, 11.0], [-7.05, -2.03, 12.69], [-1.76, 5.09, 13.25], [-1.76, 3.05, 14.87], [-7.05, -2.03, 16.49], [-1.76, 5.09, 17.04], [-7.06, -2.02, 18.72], [-1.77, 5.09, 19.22], [-1.74, 3.07, 20.85], [-7.05, -2.0, 22.27], [-1.66, 5.14, 23.14], [-1.76, 7.12, 6.64], [-1.76, -1.02, 7.23], [-3.52, 6.11, 8.83], [-1.76, 7.12, 10.46], [-1.76, -1.02, 11.0], [-1.76, 7.12, 12.69], [-1.76, -1.02, 13.25], [-3.52, 6.1, 14.87], [-1.76, 7.12, 16.49], [-1.76, -1.02, 17.04], [-1.78, 7.1, 18.73], [-1.77, -1.01, 19.28], [-3.54, 6.07, 21.04], [-1.72, 7.19, 22.41], [-1.28, -0.68, 23.54], [-1.02, 4.01, 36.56], [-2.6, 3.71, 36.55], [-1.54, 2.5, 36.56], [-2.34, 6.46, 35.67], [-7.2, -1.33, 35.36], [-5.46, -0.99, 35.37], [-6.62, 0.35, 35.37], [-0.55, 2.08, 33.89], [-7.03, -2.38, 33.89], [-2.35, 1.73, 33.9], [-3.48, 3.04, 33.9], [-1.18, 5.1, 33.89], [-2.88, 4.77, 33.89], [-5.64, 0.02, 32.45], [-7.42, -0.32, 32.45], [-6.23, -1.69, 32.45], [-1.73, 3.41, 31.79], [-4.87, 0.69, 31.12], [-1.33, 6.12, 31.12], [-6.04, -2.68, 31.12], [-3.48, 3.1, 29.68], [-2.91, 4.73, 29.68], [-7.04, -2.33, 29.68], [-1.12, 5.08, 29.68], [-5.87, 1.02, 29.68], [-7.57, 0.7, 29.68], [-3.29, 2.1, 28.24], [-6.83, -3.38, 28.27], [-2.12, 5.41, 28.26], [-6.69, -0.88, 27.53], [-2.56, 2.8, 26.88], [-0.73, 3.04, 26.93], [-1.86, 4.4, 26.97], [-1.18, 5.07, 25.46], [-7.71, 0.56, 25.46], [-4.73, -0.38, 25.73], [-6.03, 0.9, 25.74], [-5.31, -2.03, 25.4], [-7.02, -2.4, 25.41], [-2.78, -1.07, 36.56], [-4.36, -1.37, 36.55], [-3.31, -2.59, 36.56], [-4.11, 1.38, 35.67], [-1.91, -0.31, 35.36], [-0.18, 0.02, 35.37], [-1.33, 1.36, 35.37], [-4.07, 6.15, 33.89], [-1.74, -1.37, 33.89], [-4.11, -3.36, 33.9], [-5.25, -2.04, 33.9], [-2.94, 0.01, 33.89], [-4.64, -0.32, 33.89], [-0.36, 1.04, 32.45], [-2.13, 0.7, 32.45], [-0.95, -0.67, 32.45], [-3.49, -1.68, 31.79], [-6.63, -4.4, 31.12], [-3.09, 1.03, 31.12], [-2.52, 7.49, 31.12], [-5.24, -1.99, 29.68], [-4.68, -0.36, 29.68], [-1.76, -1.32, 29.68], [-2.89, -0.01, 29.68], [-0.59, 2.04, 29.68], [-2.29, 1.72, 29.68], [-5.08, -2.99, 28.23], [-3.36, 6.67, 28.16], [-3.8, 0.38, 28.23], [-1.24, 0.7, 27.59], [-4.41, -2.15, 26.89], [-4.42, 6.8, 26.72], [-3.37, -0.67, 26.91], [-2.91, 0.11, 25.44], [-2.31, 1.72, 25.39], [-6.59, -5.38, 25.5], [-0.58, 2.04, 25.51], [-1.8, 8.25, 25.77], [-1.81, -1.12, 25.89], [-6.3, 3.0, 36.56], [-7.89, 2.7, 36.55], [-6.83, 1.48, 36.56], [-5.87, -3.71, 35.67], [-5.44, 3.76, 35.36], [-3.7, 4.09, 35.37], [-4.86, 5.43, 35.37], [-5.84, 1.06, 33.89], [-5.27, 2.7, 33.89], [-7.63, 0.71, 33.9], [-1.72, 8.13, 33.9], [-6.46, 4.08, 33.89], [-6.41, -5.4, 33.89], [-3.88, 5.11, 32.45], [-5.66, 4.77, 32.45], [-4.47, 3.4, 32.45], [-7.02, 2.39, 31.79], [-3.11, 5.77, 31.12], [-4.85, -4.05, 31.12], [-4.28, 2.4, 31.12], [-1.72, 8.18, 29.68], [-6.44, -5.44, 29.68], [-5.28, 2.75, 29.68], [-6.41, 4.06, 29.68], [-4.11, 6.11, 29.68], [-4.05, -3.37, 29.68], [-1.51, 7.09, 28.23], [-5.04, 1.76, 28.22], [-5.66, -4.74, 28.22], [-4.57, 4.34, 27.74], [-7.57, 1.5, 26.9], [-5.97, 2.27, 26.88], [-7.37, 3.35, 26.87], [-6.48, 4.17, 25.49], [-4.02, -3.31, 25.64], [-2.63, 4.28, 25.46], [-4.0, -2.52, 24.11], [-3.57, 2.96, 25.4], [-5.24, 2.59, 25.27]], "relaxed_positions_A": [[-3.52, -2.03, 6.64], [-5.28, -1.02, 7.23], [-5.28, -3.05, 8.83], [-3.52, -2.03, 10.46], [-5.28, -1.02, 11.0], [-3.52, -2.03, 12.69], [-5.28, -1.02, 13.25], [-5.28, -3.05, 14.87], [-3.52, -2.03, 16.49], [-5.28, -1.02, 17.04], [-3.51, -2.04, 18.74], [-5.26, -1.04, 19.3], [-5.36, -2.92, 20.9], [-3.77, -2.41, 22.87], [-5.57, -0.91, 23.33], [-5.28, 1.02, 6.64], [-7.05, 2.04, 7.23], [-7.04, 0.0, 8.83], [-5.28, 1.02, 10.46], [-7.05, 2.03, 11.0], [-5.28, 1.02, 12.69], [-7.05, 2.03, 13.25], [-7.05, 0.0, 14.87], [-5.28, 1.02, 16.49], [-7.05, 2.03, 17.04], [-5.28, 1.0, 18.74], [-7.05, 2.04, 19.3], [-7.04, 0.06, 20.9], [-5.23, 0.95, 22.37], [-6.93, 1.7, 23.47], [-1.76, 1.02, 6.64], [-3.52, 2.04, 7.23], [-3.52, 0.0, 8.83], [-1.76, 1.02, 10.46], [-3.52, 2.03, 11.0], [-1.76, 1.02, 12.69], [-3.52, 2.03, 13.25], [-3.52, 0.0, 14.87], [-1.76, 1.02, 16.49], [-3.52, 2.03, 17.04], [-1.77, 1.03, 18.73], [-3.53, 2.03, 19.28], [-3.5, 0.03, 20.95], [-1.7, 1.0, 22.34], [-3.49, 1.89, 23.21], [-3.52, 4.07, 6.64], [-5.28, 5.09, 7.23], [-5.28, 3.06, 8.83], [-3.52, 4.07, 10.46], [-5.28, 5.09, 11.0], [-3.52, 4.07, 12.69], [-5.28, 5.09, 13.25], [-5.28, 3.05, 14.87], [-3.52, 4.07, 16.49], [-5.28, 5.09, 17.04], [-3.52, 4.09, 18.74], [-5.29, 5.09, 19.36], [-5.12, 2.97, 20.91], [-3.39, 4.02, 22.29], [-4.59, 4.65, 23.75], [-7.05, 4.07, 6.64], [-7.05, -4.07, 7.23], [-8.8, 3.06, 8.83], [-7.05, 4.07, 10.46], [-7.05, -4.07, 11.0], [-7.05, 4.07, 12.69], [-7.05, -4.07, 13.25], [0.0, 0.0, 14.87], [-7.05, 4.07, 16.49], [-7.05, -4.07, 17.04], [-7.04, 4.07, 18.77], [-7.03, -4.07, 19.29], [-0.14, -0.09, 20.87], [-6.11, 3.41, 24.36], [-0.54, 2.41, 23.35], [-7.05, -2.03, 6.64], [-1.76, 5.09, 7.23], [-1.75, 3.06, 8.83], [-7.05, -2.03, 10.46], [-1.76, 5.09, 11.0], [-7.05, -2.03, 12.69], [-1.76, 5.09, 13.25], [-1.76, 3.05, 14.87], [-7.05, -2.03, 16.49], [-1.76, 5.09, 17.04], [-7.05, -2.02, 18.73], [-1.77, 5.09, 19.25], [-1.73, 3.08, 20.86], [-7.06, -1.98, 22.29], [-1.69, 5.15, 23.16], [-1.76, 7.12, 6.64], [-1.76, -1.02, 7.23], [-3.52, 6.11, 8.83], [-1.76, 7.12, 10.46], [-1.76, -1.02, 11.0], [-1.76, 7.12, 12.69], [-1.76, -1.02, 13.25], [-3.52, 6.1, 14.87], [-1.76, 7.12, 16.49], [-1.76, -1.02, 17.04], [-1.77, 7.1, 18.73], [-1.77, -1.02, 19.31], [-3.53, 6.05, 21.02], [-1.7, 7.2, 22.45], [-1.24, -0.66, 23.59], [-1.03, 3.99, 36.64], [-2.61, 3.69, 36.63], [-1.56, 2.47, 36.64], [-2.36, 6.44, 35.75], [-7.21, -1.35, 35.45], [-5.47, -1.02, 35.45], [-6.63, 0.32, 35.45], [-0.57, 2.05, 33.97], [-7.04, -2.41, 33.98], [-2.36, 1.71, 33.98], [-3.5, 3.02, 33.98], [-1.19, 5.08, 33.98], [-2.9, 4.75, 33.98], [-5.66, 0.0, 32.53], [-7.43, -0.34, 32.54], [-6.25, -1.71, 32.54], [-1.75, 3.38, 31.87], [-4.89, 0.66, 31.2], [-1.34, 6.09, 31.2], [-6.06, -2.7, 31.2], [-3.5, 3.07, 29.76], [-2.93, 4.71, 29.76], [-7.05, -2.36, 29.76], [-1.14, 5.05, 29.76], [-5.89, 1.0, 29.76], [-7.58, 0.68, 29.76], [-3.28, 2.09, 28.31], [-6.86, -3.39, 28.35], [-2.14, 5.36, 28.34], [-6.75, -0.89, 27.6], [-2.56, 2.75, 26.93], [-0.74, 3.04, 27.0], [-1.9, 4.39, 27.02], [-1.2, 5.07, 25.5], [-7.76, 0.59, 25.52], [-4.79, -0.42, 25.84], [-6.09, 0.88, 25.81], [-5.33, -2.05, 25.49], [-7.06, -2.37, 25.47], [-2.79, -1.09, 36.64], [-4.38, -1.4, 36.63], [-3.32, -2.61, 36.64], [-4.12, 1.36, 35.75], [-1.93, -0.34, 35.45], [-0.19, 0.0, 35.45], [-1.35, 1.34, 35.45], [-4.09, 6.12, 33.97], [-1.76, -1.39, 33.98], [-4.12, -3.38, 33.98], [-5.26, -2.07, 33.98], [-2.95, -0.01, 33.98], [-4.66, -0.34, 33.98], [-0.37, 1.02, 32.53], [-2.15, 0.68, 32.54], [-0.96, -0.69, 32.54], [-3.51, -1.7, 31.87], [-6.65, -4.42, 31.2], [-3.11, 1.01, 31.2], [-2.53, 7.47, 31.2], [-5.26, -2.01, 29.76], [-4.69, -0.38, 29.76], [-1.77, -1.34, 29.76], [-2.9, -0.03, 29.76], [-0.6, 2.02, 29.76], [-2.3, 1.69, 29.76], [-5.12, -2.99, 28.31], [-3.38, 6.64, 28.26], [-3.8, 0.37, 28.31], [-1.22, 0.72, 27.62], [-4.43, -2.15, 26.97], [-4.43, 6.81, 26.81], [-3.38, -0.66, 26.96], [-2.95, 0.11, 25.48], [-2.37, 1.74, 25.4], [-6.6, -5.36, 25.55], [-0.64, 2.05, 25.55], [-1.82, 8.29, 25.87], [-1.86, -1.07, 25.95], [-6.31, 2.97, 36.64], [-7.9, 2.67, 36.63], [-6.84, 1.46, 36.64], [-5.88, -3.73, 35.75], [-5.45, 3.73, 35.45], [-3.71, 4.07, 35.45], [-4.87, 5.41, 35.45], [-5.85, 1.04, 33.97], [-5.28, 2.68, 33.98], [-7.64, 0.69, 33.98], [-1.74, 8.11, 33.98], [-6.47, 4.06, 33.98], [-6.42, -5.42, 33.98], [-3.89, 5.09, 32.53], [-5.67, 4.75, 32.54], [-4.49, 3.38, 32.54], [-7.03, 2.37, 31.87], [-3.12, 5.75, 31.2], [-4.87, -4.08, 31.2], [-4.29, 2.38, 31.2], [-1.74, 8.16, 29.76], [-6.45, -5.46, 29.76], [-5.29, 2.73, 29.76], [-6.42, 4.04, 29.76], [-4.12, 6.09, 29.76], [-4.06, -3.39, 29.76], [-1.54, 7.05, 28.32], [-5.04, 1.74, 28.31], [-5.7, -4.76, 28.31], [-4.44, 4.27, 27.69], [-7.62, 1.51, 26.99], [-5.99, 2.25, 26.97], [-7.42, 3.33, 26.93], [-6.52, 4.2, 25.55], [-4.02, -3.3, 25.73], [-2.68, 4.31, 25.48], [-3.98, -2.53, 24.19], [-3.63, 2.96, 25.48], [-5.31, 2.63, 25.38]], "largest_force_eV_per_A": 0.017}, "notes_on_the_results": {"warnings": ["The joined cell has rearranged, moving an atom of N in CaMg₂N₂ by 2.2 Å and an atom of B in HfB₁₂ by 2.2 Å, and another search could end elsewhere.", "The crystals have begun to react or mix, and the values include that. These atoms have lost at least half of their shortest bonds to their own crystal, and are bonded to the other: 1 B of HfB₁₂ (from B to N)."]}, "run_times": ["structure search with the learned potential PET-MAD and D3 (222 atoms): 587 s on 16 vCPUs (Intel Xeon).", "r²SCAN+rVV10 potentials and edges of a bulk crystal in our DFT code (5 atoms): 5 s on 16 vCPUs (AMD EPYC).", "HSE06 band edges of a bulk crystal in our DFT code (5 atoms): 5 s on 16 vCPUs (AMD EPYC).", "r²SCAN+rVV10 relaxation of a slab in our DFT code, 5 runs (105 to 222 atoms): 61 to 489 s each on 16 vCPUs (AMD EPYC, Intel Xeon).", "r²SCAN+rVV10 single point of a slab in our DFT code, 5 runs (105 to 222 atoms): 44 to 393 s each on 16 vCPUs (AMD EPYC)."]}